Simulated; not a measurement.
{"series": "Wet etching by F⁻, with no further water molecules: Ge(SiH₃)–SiH₃, with H or OH on the centre", "what_changes": "the number of OH groups on the centre", "about": "These values are gathered from the members' own records, and the series may have further members that aren't given here. A pair of members is compared in the methods that have both. The methods disagree on it if two put it in opposite orders, each by more than any stated margin, and it's otherwise too close to tell if one is within that margin. Signs are counted likewise. A percentage is null where the mean size is within the margin. Agreement between methods doesn't show that they're right.", "quantities": [{"quantity": "the free-energy barrier at 25 °C, in kJ/mol, as the largest rise from the separate reactants, their complex or an intermediate", "methods_and_checks": ["Each cluster is a free molecule, whose name gives the bond that breaks after a dash, or as atoms 1 and 2 of its SMILES, and one step's rate isn't a film's etch rate. The functionals' values are def2-TZVPD single points by PySCF 2.15.1, in SMD water unless another continuum is named, on B3LYP-D4's structures, which a learned potential proposed, and with B3LYP-D4's vibrations. Any CCSD(T) is Psi4 1.11's DLPNO, with MP2's correction to the basis limit and ωB97M-V's solvation. The separate reactants are the cluster alone, and the etchant with its waters, each at 1 mol/L but for water, which is pure. Every method's barrier is along the path whose top is the lowest found by ωB97M-V, though it may start from a minimum beside that path, and every method's highest free energy is on that same path, which needn't be the lowest by the other methods. These calculations missed their check against measurements. ωB97M-V's barriers are 13 kJ/mol (17%) off on average for molecules in water, and order 49 of 53 clearly different pairs rightly, but its differences are about as far off as the measured ones are large. Against films' etch rates it's 27 kJ/mol (30%) off for Si, Ge and their compounds, and 44 (54%) too low for metals' oxides. It orders only 24 of 35 clear pairs of films rightly, and wrongly makes nitride faster than silica in dilute HF, and Ge slower than Si in H₂O₂.", "The continuum alone hydrates a small ion too weakly, so with few waters the separate reactants lie too high, by tens of kJ/mol where there are none, and the levels above them are too low. The barrier can still be much higher, with so little water to carry a proton or hydrate the group that leaves."], "members": [{"member": "GeH₂(SiH₃)–SiH₃", "note": "Direct. Its record lists a doubt.", "ωB97M-V": 94.7, "PBE0-D3(BJ)": 104.0, "r²SCAN-D4": 96.5, "LC-ωPBE-D3(BJ)": 120.0, "CCSD(T)": 102.6, "ωB97M-V in C-PCM": 97.2}, {"member": "Ge(SiH₃)(OH)₂–SiH₃", "note": "Associative.", "ωB97M-V": 82.6, "PBE0-D3(BJ)": 73.7, "r²SCAN-D4": 74.4, "LC-ωPBE-D3(BJ)": 86.3, "CCSD(T)": 77.4, "ωB97M-V in C-PCM": 82.0}], "agreement": {"margin": 4.0, "all methods": {"on_each_member's_sign": {"agree": 2, "disagree": 0}, "on_each_pair's_order": {"agree": 1, "disagree": 0}}, "PBE0-D3(BJ) against ωB97M-V": {"on_each_member's_sign": {"agree": 2, "disagree": 0}, "on_each_pair's_order": {"agree": 1, "disagree": 0}, "mean_difference": 0.2, "mean_absolute_difference_as_percent_of_the_mean_size": 10.3, "mean_absolute_difference_in_changes_between_members_as_percent_of_their_mean_size": 150.4}, "r²SCAN-D4 against ωB97M-V": {"on_each_member's_sign": {"agree": 2, "disagree": 0}, "on_each_pair's_order": {"agree": 1, "disagree": 0}, "mean_difference": -3.2, "mean_absolute_difference_as_percent_of_the_mean_size": 5.6, "mean_absolute_difference_in_changes_between_members_as_percent_of_their_mean_size": 82.6}, "LC-ωPBE-D3(BJ) against ωB97M-V": {"on_each_member's_sign": {"agree": 2, "disagree": 0}, "on_each_pair's_order": {"agree": 1, "disagree": 0}, "mean_difference": 14.5, "mean_absolute_difference_as_percent_of_the_mean_size": 16.4, "mean_absolute_difference_in_changes_between_members_as_percent_of_their_mean_size": 178.5}, "CCSD(T) against ωB97M-V": {"on_each_member's_sign": {"agree": 2, "disagree": 0}, "on_each_pair's_order": {"agree": 1, "disagree": 0}, "mean_difference": 1.35, "mean_absolute_difference_as_percent_of_the_mean_size": 7.4, "mean_absolute_difference_in_changes_between_members_as_percent_of_their_mean_size": 108.3}, "ωB97M-V in C-PCM against ωB97M-V": {"on_each_member's_sign": {"agree": 2, "disagree": 0}, "on_each_pair's_order": {"agree": 1, "disagree": 0}, "mean_difference": 0.95, "mean_absolute_difference_as_percent_of_the_mean_size": 1.7, "mean_absolute_difference_in_changes_between_members_as_percent_of_their_mean_size": 25.6}}}, {"quantity": "the path's highest free energy above the separate reactants at 25 °C, in kJ/mol", "methods_and_checks": ["Each cluster is a free molecule, whose name gives the bond that breaks after a dash, or as atoms 1 and 2 of its SMILES, and one step's rate isn't a film's etch rate. The functionals' values are def2-TZVPD single points by PySCF 2.15.1, in SMD water unless another continuum is named, on B3LYP-D4's structures, which a learned potential proposed, and with B3LYP-D4's vibrations. Any CCSD(T) is Psi4 1.11's DLPNO, with MP2's correction to the basis limit and ωB97M-V's solvation. The separate reactants are the cluster alone, and the etchant with its waters, each at 1 mol/L but for water, which is pure. Every method's barrier is along the path whose top is the lowest found by ωB97M-V, though it may start from a minimum beside that path, and every method's highest free energy is on that same path, which needn't be the lowest by the other methods. These calculations missed their check against measurements. ωB97M-V's barriers are 13 kJ/mol (17%) off on average for molecules in water, and order 49 of 53 clearly different pairs rightly, but its differences are about as far off as the measured ones are large. Against films' etch rates it's 27 kJ/mol (30%) off for Si, Ge and their compounds, and 44 (54%) too low for metals' oxides. It orders only 24 of 35 clear pairs of films rightly, and wrongly makes nitride faster than silica in dilute HF, and Ge slower than Si in H₂O₂.", "The continuum alone hydrates a small ion too weakly, so with few waters the separate reactants lie too high, by tens of kJ/mol where there are none, and the levels above them are too low. The barrier can still be much higher, with so little water to carry a proton or hydrate the group that leaves."], "members": [{"member": "GeH₂(SiH₃)–SiH₃", "ωB97M-V": 94.7, "PBE0-D3(BJ)": 104.0, "r²SCAN-D4": 96.5, "LC-ωPBE-D3(BJ)": 120.0, "CCSD(T)": 102.6, "ωB97M-V in C-PCM": 97.2}, {"member": "Ge(SiH₃)(OH)₂–SiH₃", "ωB97M-V": 50.3, "PBE0-D3(BJ)": 46.5, "r²SCAN-D4": 34.8, "LC-ωPBE-D3(BJ)": 64.5, "CCSD(T)": 52.7, "ωB97M-V in C-PCM": 51.0}], "agreement": {"margin": 4.0, "all methods": {"on_each_member's_sign": {"agree": 2, "disagree": 0}, "on_each_pair's_order": {"agree": 1, "disagree": 0}}, "PBE0-D3(BJ) against ωB97M-V": {"on_each_member's_sign": {"agree": 2, "disagree": 0}, "on_each_pair's_order": {"agree": 1, "disagree": 0}, "mean_difference": 2.75, "mean_absolute_difference_as_percent_of_the_mean_size": 9.0, "mean_absolute_difference_in_changes_between_members_as_percent_of_their_mean_size": 29.5}, "r²SCAN-D4 against ωB97M-V": {"on_each_member's_sign": {"agree": 2, "disagree": 0}, "on_each_pair's_order": {"agree": 1, "disagree": 0}, "mean_difference": -6.85, "mean_absolute_difference_as_percent_of_the_mean_size": 11.9, "mean_absolute_difference_in_changes_between_members_as_percent_of_their_mean_size": 39.0}, "LC-ωPBE-D3(BJ) against ωB97M-V": {"on_each_member's_sign": {"agree": 2, "disagree": 0}, "on_each_pair's_order": {"agree": 1, "disagree": 0}, "mean_difference": 19.8, "mean_absolute_difference_as_percent_of_the_mean_size": 27.2, "mean_absolute_difference_in_changes_between_members_as_percent_of_their_mean_size": 25.0}, "CCSD(T) against ωB97M-V": {"on_each_member's_sign": {"agree": 2, "disagree": 0}, "on_each_pair's_order": {"agree": 1, "disagree": 0}, "mean_difference": 5.15, "mean_absolute_difference_as_percent_of_the_mean_size": 7.1, "mean_absolute_difference_in_changes_between_members_as_percent_of_their_mean_size": 12.4}, "ωB97M-V in C-PCM against ωB97M-V": {"on_each_member's_sign": {"agree": 2, "disagree": 0}, "on_each_pair's_order": {"agree": 1, "disagree": 0}, "mean_difference": 1.6, "mean_absolute_difference_as_percent_of_the_mean_size": 2.2, "mean_absolute_difference_in_changes_between_members_as_percent_of_their_mean_size": 4.1}}}]}